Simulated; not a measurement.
{"formula": "YIr3B4", "space_group": "P6_3/m", "property": "orbital make-up of the electronic states", "method": {"name": "r²SCAN, with Löwdin's projections of the states", "program": "our DFT code", "known_error": "In our tests on 61 crystals, our DFT code and VASP agreed within 0.05 eV on a centre and 1 point on a share nine times in ten, but another choice of orbitals often changes a share by 10 to 60% of itself, and typically moves a centre by 0.1 eV, or by 0.3 for an early metal's d and 0.7 for a metal's p."}, "notes": ["Our DFT code projects the states on free atoms' orbitals, made orthogonal by Löwdin's method, and our own script averages over energy, so counts and shares are approximate.", "A shell's centre is the mean energy of the middle 80% of its filled states, over all its element's atoms, and its marks are the means around their 10% and 90% points. Its count includes its share of the bonds, so a formally empty shell has one too.", "Energies are from the Fermi level, and states are counted down to −12 eV, or −17 for Y 4d and B 2p. A shell may have gaps between its marks, so its centre is a mean and needn't be a level. Weight in a distant band can pull a mark far out, and the centre too.", "Densities of states are of both spins, and are converged to about 5%, except beside narrow peaks and in dips. Those at the Fermi level are averaged over about 0.1 eV, so beside a steep edge they take in its tail.", "The rest of the states lies in shells that aren't named, such as most elements' outer s, or in no orbital, as between the atoms. Most metals' empty p shells aren't projected on, so their neighbours' counts and shares take in part of that weight.", "The d shell of Y is wide enough to take in part of the neighbours' states, so its weight in the filled states and at the Fermi level can be too high.", "These states are calculated without spin–orbit coupling, which would split Ir 5d."], "values": {"filled_shells": {"Y 4d": {"electrons_per_atom": 2.2, "centre_eV": -4.49, "lower_mark_eV": -9.6, "upper_mark_eV": -1.3}, "Ir 5d": {"electrons_per_atom": 7.8, "centre_eV": -4.04, "lower_mark_eV": -7.3, "upper_mark_eV": -1.7}, "B 2p": {"electrons_per_atom": 2.4, "centre_eV": -5.11, "lower_mark_eV": -9.0, "upper_mark_eV": -1.7}}, "states_at_the_fermi_level_per_eV_per_atom": 0.11, "mean_states_per_eV_per_atom_in_ranges_from_the_fermi_level": {"−1.5 to 0 eV": 0.23, "−0.3 to 0 eV": 0.15, "0 to 0.3 eV": 0.16, "0 to 1.5 eV": 0.26}, "shares_at_the_fermi_level_percent": {"Ir 5d": 52, "B 2p": 23, "Y 4d": 14, "the rest": 11}, "states_at_the_fermi_level_per_eV_per_atom_of_its_element": {"Y 4d": 0.12, "Ir 5d": 0.16, "B 2p": 0.051}}, "structure": {"cell": {"a": 7.7, "c": 3.527}, "sites": [["Y", "2c", "1/3", "2/3", 0.25], ["Ir", "6h", 0.3256, 0.0712, 0.25], ["B", "2b", 0, 0, 0], ["B", "6h", 0.4455, 0.3952, 0.25]], "relaxed_in": "r²SCAN", "starting_structure": "a guess, made by putting other elements into another crystal's structure, and relaxing or resizing it with learned potentials"}, "ground_state": {"method": "r²SCAN", "program": "our DFT code", "energy_above_hull_meV_per_atom": 90, "magnetic_order": "none"}, "notes_on_the_results": {"notes": ["Within 1.5 eV of the Fermi level the density of states, per eV and atom and averaged over about 0.1 eV, is highest (0.60) at the lower end of that range. Within 1.5 eV of the Fermi level it is lowest (0.11) at the Fermi level."]}, "run_times": {"this_property": ["Our DFT code, r²SCAN single point with density of states (16 atoms, 360 k-points, 1,900-point k-mesh for the density of states): 22 s on 16 vCPUs (AMD EPYC)."]}}